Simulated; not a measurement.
{"material": "P-4m2 AlGaAs₂(001) [zincblende (100)] on P4/nmm AgLaOS(001)", "family": "junctions of semiconductors and insulators", "design": {"substrate": "AgLaOS", "film": "AlGaAs2", "fit": 1}, "method": "One abrupt interface between two stoichiometric slabs in vacuum, at 0 K, with the film strained to the substrate. Indices are on the axes of each space group's standard setting. Each crystal was relaxed beforehand in r²SCAN+rVV10 in VASP. The learned potential PET-MAD ranked its faces and endings, and with D3 chose the arrangement, and but for magnetic metals and some other magnets set the film's thinning and inner displacements and each slab's far face, which DFT holds as they are. r²SCAN+rVV10 in our DFT code (PAW, 480 eV, dipole correction) relaxed up to 6 Å on each side of the interface, and the same atoms of each slab alone, for up to three pairs of endings. The values are those of the pair with the highest work of separation less the cost of its two cuts, which is the potential's less what the bare slabs gain in DFT. Band edges are those of the unstrained bulk crystals in HSE06, plus any spin–orbit shift from r²SCAN in VASP, lined up by the atoms' potentials in each slab's middle, and followed to the interface along any field there.", "check_against_measurements": {"summary": "The valence offsets were compared with published measurements on 103 pairs, whatever face was measured, and the conduction offsets on 40, many of them derived from measured gaps. They were 0.91 and 0.93 eV off (root mean square). Half of the valence offsets were within 0.38 eV, but 19 missed by over 1 eV, and the worst by 3.9 eV. Sorted afterwards, those with a face that is said to be made neutral by a partly filled plane, or with a warning of a field, did no better than predicting no change, and those with a gap of over 6 eV were about 1.2 eV off. The work and the dipole are unchecked. About a fifth of the library was added after this comparison: most of its magnets, ordered alloys and semimetals, every crystal of over 24 atoms, and those with Pr, Nd or a noble gas.", "properties": {"valence offset": {"bar": "missed, with a mean error in a change of 0.92 eV, against a bar of 0.35 and 1.76 for predicting no change", "least_change_taken_as_resolved": "0.95 eV"}, "conduction offset": {"bar": "missed, with a mean error in a change of 0.70 eV, against a bar of 0.35 and 1.42 for predicting no change", "least_change_taken_as_resolved": "0.95 eV"}}}, "warnings": ["Under this face, AlGaAs₂'s ordered cell has planes with unlike shares of Ga and Al, where a random alloy's are alike. So its bare levels and the values belong to this ordering and ending, and needn't be the alloy's.", "AlGaAs₂ is a small ordered cell, which stands for a crystal whose mixed atoms are usually disordered. Its gap and band edges may differ from a random one's by a few tenths of an eV.", "Nothing tests how far the two crystals would react in time, or whether this interface could be grown. Other faces, endings or oxygen contents can give very different values."], "caution": "Some of these results are doubtful; see the notes after them.", "substrate": {"formula": "AgLaOS", "space_group": "P4/nmm", "lattice_lengths_A": [4.052, 4.052, 9.009], "face": "(001)", "cells_in_the_ending": 1, "outer_planes_before_relaxing": "Ag, S at 1.7 Å (the cut goes through a plane of Ag₂, and leaves it partly filled, with Ag)", "on_the_relaxed_bare_face": "each element's outermost atom lies at a depth of 0.0 Å for Ag, 0.7 Å for S, 2.6 Å for La and 3.8 Å for O", "hse06_gap_eV": 2.39, "r2scan_rvv10_gap_without_spin_orbit_coupling_eV": 1.77, "spin_orbit_coupling_included": true, "bare_ionisation_energy_eV": 5.78, "bare_electron_affinity_eV": 3.38}, "film": {"formula": "AlGaAs2", "space_group": "P-4m2", "lattice_lengths_A": [3.996, 3.996, 5.672], "face": "(001)", "cells_in_the_ending": 2, "outer_planes_before_relaxing": "Ga, As₂ at 1.4 Å, Al₂ at 2.8 Å", "on_the_relaxed_bare_face": "each element's outermost atom lies at a depth of 0.0 Å for Ga, 0.1 Å for As and 1.6 Å for Al", "note": "The lattice lengths are the unstrained crystal's, and the bare levels the strained film's.", "hse06_gap_eV": 1.75, "r2scan_rvv10_gap_without_spin_orbit_coupling_eV": 1.46, "spin_orbit_coupling_included": true, "bare_ionisation_energy_eV": 5.27, "bare_electron_affinity_eV": 3.52}, "fit": "2 cells of AlGaAs₂(001) on 2 of AgLaOS(001), with [110] along [110], in 32.8 Å² and 64 atoms; the film is strained by +1.4% and +1.4% in the plane and −1.4% along its normal", "values": {"valence_offset_eV": 0.64, "conduction_offset_eV": -0.01, "work_of_separation_J_per_m2": 1.59, "shortest_distance_across_A": 2.3, "interface_dipole_eV": 0.13, "alignment": "between types I and II, as the two conduction edges are nearly level"}, "standard_errors": {}, "definitions": {"valence_offset_eV": "The film's valence edge less the substrate's.", "conduction_offset_eV": "The film's conduction edge less the substrate's.", "work_of_separation_J_per_m2": "The energy to part the interface into two relaxed slabs, with the film still strained.", "shortest_distance_across_A": "The shortest distance between an atom of the substrate and one of the film.", "interface_dipole_eV": "How far joining raises the film's levels against the substrate's, from where a common vacuum level puts them."}, "search": ["the learned potential PET-MAD, with D3's dispersion, relaxed 32 placings, and has a work of separation of 1.54 J/m² for this one", "AgLaOS ends, before relaxing and in one cell of its face, in Ag, S at 1.7 Å (the cut goes through a plane of Ag₂, and leaves it partly filled, with Ag)", "AlGaAs₂(001) is made neutral by a partly filled outer plane, and ends, before relaxing and in 2 cells of its face, in Ga, As₂ at 1.4 Å, Al₂ at 2.8 Å", "AlGaAs₂'s indices are on its ordered cell's axes, and its (001) is the (100) face of its parent zincblende"], "other_endings": [], "bonding": "shortest distance across 2.30 Å (Ga–S, the film's atom first); contacts within 1.17 times their covalent radii and 0.7 Å of both atoms' shortest: Ga–S 3.0 per nm² at 2.30 Å, As–Ag 12.2 per nm² at 2.59–2.91 Å, Ga–Ag 3.0 per nm² at 2.69 Å", "structure": {"cell_A": [[4.052, 4.052, 0.0], [-4.052, 4.052, 0.0], [0.0, 0.0, 51.84]], "symbols": "Ag S La O O La S Ag Ag S La O O La S Ag Ag S La O O La S Ag Ag S La O O La S Ag Ga As As Al Al As As Ga Ga As As Al Al As As Ga Ga As As Al Al As As Ga Ga As As Al Al As As Ga", "substrate_atoms": 32, "positions_from_the_learned_potential_A": [[0.0, 8.1, 6.52], [-0.01, 2.02, 7.72], [-2.03, 4.05, 9.37], [4.05, 4.05, 10.56], [2.03, 2.03, 10.59], [0.0, 2.03, 11.81], [-2.03, 4.05, 13.35], [0.0, 0.0, 15.09], [2.03, 2.03, 15.09], [0.0, 2.03, 16.83], [-2.03, 4.05, 18.36], [-4.04, 4.06, 19.57], [-2.03, 6.06, 19.59], [0.01, 2.03, 20.83], [-2.23, 4.01, 22.59], [-1.53, 6.34, 23.79], [0.0, 4.05, 6.52], [-0.01, 6.07, 7.72], [2.02, 4.05, 9.37], [-0.0, 4.05, 10.56], [2.03, 6.08, 10.59], [0.0, 6.08, 11.81], [2.03, 4.05, 13.35], [0.0, 4.05, 15.09], [-2.03, 2.03, 15.09], [0.0, 6.08, 16.83], [2.03, 4.05, 18.36], [-0.01, 4.05, 19.6], [-2.02, 2.04, 19.6], [0.01, 6.09, 20.8], [2.05, 4.11, 22.23], [0.13, 3.95, 23.94], [0.25, 3.96, 45.32], [-2.04, 3.96, 45.27], [2.54, 3.96, 45.28], [-1.78, 5.98, 43.8], [-1.78, 1.93, 43.8], [0.25, 5.98, 42.39], [0.25, 1.93, 42.39], [0.25, 3.95, 41.0], [-3.81, 3.95, 41.0], [-1.78, 3.95, 39.59], [2.27, 3.95, 39.59], [-1.78, 5.98, 38.2], [-1.78, 1.93, 38.2], [0.24, 5.98, 36.8], [0.24, 1.93, 36.8], [0.25, 3.95, 35.4], [-3.81, 3.95, 35.4], [-1.78, 3.95, 34.0], [2.27, 3.95, 34.0], [-1.78, 5.98, 32.6], [-1.78, 1.93, 32.6], [0.24, 5.98, 31.21], [0.24, 1.93, 31.21], [0.23, 3.96, 29.82], [-3.8, 3.95, 29.81], [-1.77, 3.96, 28.39], [2.26, 3.95, 28.43], [-1.8, 6.0, 27.02], [-1.73, 1.91, 27.04], [0.27, 5.87, 25.68], [0.24, 1.96, 25.58], [-3.51, 3.91, 24.49]], "relaxed_positions_A": [[0.0, 8.1, 6.52], [-0.01, 2.02, 7.72], [-2.03, 4.05, 9.37], [4.05, 4.05, 10.56], [2.03, 2.03, 10.59], [0.0, 2.03, 11.81], [-2.03, 4.05, 13.35], [0.0, 0.0, 15.09], [2.03, 2.03, 15.09], [0.0, 2.03, 16.83], [-2.03, 4.05, 18.36], [-4.04, 4.06, 19.58], [-2.03, 6.06, 19.59], [0.01, 2.03, 20.85], [-2.22, 4.0, 22.61], [-1.53, 6.37, 23.81], [0.0, 4.05, 6.52], [-0.01, 6.07, 7.72], [2.02, 4.05, 9.37], [-0.0, 4.05, 10.56], [2.03, 6.08, 10.59], [0.0, 6.08, 11.81], [2.03, 4.05, 13.35], [0.0, 4.05, 15.09], [-2.03, 2.03, 15.09], [0.0, 6.08, 16.83], [2.03, 4.05, 18.36], [-0.02, 4.05, 19.61], [-2.02, 2.04, 19.6], [0.01, 6.09, 20.8], [2.05, 4.11, 22.23], [0.12, 3.98, 23.94], [0.24, 3.95, 45.35], [-2.04, 3.95, 45.29], [2.53, 3.95, 45.3], [-1.79, 5.97, 43.82], [-1.78, 1.92, 43.82], [0.24, 5.97, 42.41], [0.24, 1.92, 42.41], [0.24, 3.94, 41.02], [-3.81, 3.94, 41.02], [-1.79, 3.94, 39.61], [2.27, 3.94, 39.61], [-1.79, 5.97, 38.22], [-1.79, 1.92, 38.22], [0.24, 5.97, 36.83], [0.24, 1.92, 36.83], [0.24, 3.94, 35.42], [-3.81, 3.94, 35.42], [-1.79, 3.94, 34.02], [2.27, 3.94, 34.02], [-1.79, 5.97, 32.63], [-1.79, 1.92, 32.63], [0.24, 5.97, 31.23], [0.24, 1.92, 31.23], [0.23, 3.95, 29.84], [-3.81, 3.94, 29.83], [-1.78, 3.94, 28.42], [2.25, 3.95, 28.45], [-1.81, 5.99, 27.05], [-1.72, 1.9, 27.04], [0.26, 5.87, 25.7], [0.24, 1.96, 25.58], [-3.52, 3.9, 24.5]], "largest_force_eV_per_A": 0.032}, "notes_on_the_results": {"warnings": ["AgLaOS's bare levels, and so the dipole, are those of its partly filled plane, and may be far from a real surface's. So may the line-up, where the crystals hardly bond.", "AlGaAs₂'s bare levels, and so the dipole, are those of its partly filled plane, and may be far from a real surface's. So may the line-up, where the crystals hardly bond.", "The joined cell has rearranged, moving an atom of Ag in AgLaOS by 2.8 Å, and another search could end elsewhere.", "Alone, the slab of AgLaOS has rearranged, moving an atom of Ag by 2.9 Å, much as in the joined cell. Its bare levels are that slab's, and the work is measured against it.", "Alone, the slab of AlGaAs₂ has rearranged, moving an atom of Ga by 1.2 Å. Its bare levels are that slab's, and the work is measured against it."]}, "run_times": ["structure search with the learned potential PET-MAD and D3 (64 atoms): 174 s on 16 vCPUs (AMD EPYC).", "r²SCAN+rVV10 potentials and edges of a bulk crystal in our DFT code, 2 runs (4 to 8 atoms): 7 to 13 s each on 16 vCPUs (Intel Xeon).", "HSE06 band edges of a bulk crystal in our DFT code, 2 runs (4 to 8 atoms): 9 to 17 s each on 16 vCPUs (AMD EPYC, Intel Xeon).", "r²SCAN+rVV10 relaxation of a slab in our DFT code, 3 runs (32 to 64 atoms): 57 to 108 s each on 16 vCPUs (Intel Xeon).", "r²SCAN+rVV10 single point of a slab in our DFT code, 3 runs (32 to 64 atoms): 18 to 63 s each on 16 vCPUs (AMD EPYC, Intel Xeon)."]}